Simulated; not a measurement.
{"property": "nucleation of a metal on a surface: a small cluster", "metal": "Ti", "atoms": 3, "substrate": "bare C54-TiSi₂(001)", "series": ["Ti clusters on bare C54-TiSi₂(001), by the number of atoms", "Clusters of 3 atoms on bare C54-TiSi₂(001), by the metal", "Clusters of 3 Ti atoms, by the substrate"], "slab": "The slab was cut from the bulk crystal, with 4 atomic layers. The lowest 2 are held at the bulk's places. Its cell has 96 atoms. This four-layer slab takes a slight (2×1) distortion, which is calculated and not a measured one. This clean face is only metastable. ", "method": "Plane-wave PAW DFT, with a dipole correction, a 3×3 k-mesh and 0.15 eV of Gaussian smearing, from which the energies are extrapolated to none. r²SCAN+rVV10 (cutoff 450 eV) chose the structures. RPBE (420 eV) and PBEsol (420 eV) relaxed those again wherever they give a value, with no wider search. All are on r²SCAN+rVV10's lattice. In the DFT code each final energy had a search for lower electronic states with collinear spins, which doesn't try every magnetic order. There is no spin–orbit, zero-point or thermal term, and no vibrations were calculated. The free atom is in each method's lowest state, which needn't be the real atom's.", "search": "The learned potentials PET-MAD-S v1.6.0 and PET-OMat-S v1.0.0 (with D3) and a third one relaxed 530 random, grown and altered starts, and any that split or came within 4.3 Å of its periodic image was dropped. r²SCAN+rVV10 at 450 eV on a 2×2 k-mesh shifted off Γ began to relax 8 of their low structures, and went on with 2, of which 1 had the full settings. A potential also chose some of the relaxations' steps, but every structure here ends on DFT's own forces (at most 0.06 eV/Å, or 0.08 in the other relaxed methods).", "definitions": "On the learned potentials most of this metal's clusters break bonds of this surface, so flat and heaped ones aren't compared. The energies are of the lowest structure that was met by relaxing clusters onto the surface, and include any reaction, so the binding against free atoms is only a lower bound. A positive binding is a gain.", "known_errors": "This method missed our own marks against measurements. In r²SCAN+rVV10, dimers' binding on metals had a median error of 47% (0.09 eV; always guessing the measured median gives 34%), too strong in 6 of 14, with the right sign in 10 of 11 changes over 0.1 eV. Lone atoms' binding, nearly all on metals, had a median error of 26% (0.53 eV; always guessing the measured median gives 15%), too strong in 21 of 26, with the right sign in 48 of 62 changes over 0.1 eV. Whether the flat cluster of six is the lower gave the observed wetting in 50 of 59 pairs, and wrongly said 'wets' in 9 and 'does not wet' in 0, while guessing that metals alone are wetted gets 50. No nitride, silica or passivated face was among these. A search of twice the effort from another seed, on 5 random pairs of this sort, ended over 0.1 eV lower for 3 of 10 structures and as much higher for 1 (by at most 0.6 eV, or 4% of that one's binding against free atoms).", "doubts": ["Some of these results are doubtful; see the notes after them."], "energies_eV": {"binding per atom, against lone adatoms": {"r²SCAN+rVV10": -2.08, "RPBE": -1.64, "PBEsol": -1.58}, "energy per atom over the bulk metal": {"r²SCAN+rVV10": -0.25, "RPBE": -0.14, "PBEsol": 0.01}, "binding per atom, against free atoms": {"r²SCAN+rVV10": 5.12, "RPBE": 4.95, "PBEsol": 5.81}}, "agreement_on_the_sign": {"binding per atom, against lone adatoms": "all 3 methods agree"}, "structures_in_r²SCAN+rVV10": {"surface_cell_ang": [[12.55, 0.0], [-1.76, 12.49]], "lowest": {"shape": "planar", "distances_between_neighbours_ang": [2.67, 2.82], "each_atom's_nearest_in_the_slab_ang": ["Si 2.51, Si 2.53, Ti 2.60, Si 2.67, Si 2.74", "Si 2.49, Si 2.63, Si 2.63, Si 2.69, Si 2.70, Si 2.72", "Si 2.49, Si 2.54, Si 2.78"], "heights_over_the_clean_slab's_highest_atom_but_H_ang": [1.77, -0.13, 1.86], "slab_bonds_parted": {"Si–Si": 10, "Si–Ti": 9, "Ti–Ti": 1}, "largest_move_of_a_slab_atom_but_H_ang": 3.87, "bader_charge_e": 2.74, "atoms'_Hirshfeld_moments_muB": [-0.4, 0.2, 1.2], "moment_of_the_cell_muB": 1.1, "work_function_eV": 3.71, "binding_within_the_cluster_lifted_off_and_frozen_eV": 2.52, "binding_of_that_frozen_cluster_to_the_slab_eV": 12.84, "distance_to_its_periodic_image_ang": 9.7, "atoms_from_its_middle_ang": ["Ti 1.59 1.57 0.60", "Ti -1.68 -0.74 -1.30", "Ti 0.09 -0.82 0.70"], "nearest_slab_atoms_ang": ["Si -0.51 -0.39 -3.47", "Si 2.52 -0.72 0.13", "Si 0.79 0.33 -1.45", "Ti 0.81 3.09 -1.36", "Si -4.31 -0.82 -1.38", "Si -1.03 1.56 -0.20", "Si 3.38 2.58 -1.11", "Si -3.15 0.21 -3.34", "Si -1.14 -3.41 -1.24", "Ti -2.45 -2.37 -3.38", "Ti 1.45 -2.57 -1.29", "Ti -3.56 1.63 -1.18"]}}, "lone_adatom": {"binding_against_the_free_atom_eV": {"r²SCAN+rVV10": 7.2, "RPBE": 6.59, "PBEsol": 7.39}, "in_r²SCAN+rVV10": {"each_atom's_nearest_in_the_slab_ang": ["Si 2.45, Si 2.46, Si 2.59, Si 2.59, Si 2.73, Ti 2.76"], "heights_over_the_clean_slab's_highest_atom_but_H_ang": [-0.12], "slab_bonds_parted": {"Si–Si": 9, "Si–Ti": 8, "Ti–Ti": 2}, "largest_move_of_a_slab_atom_but_H_ang": 3.85, "bader_charge_e": 1.17, "atoms'_Hirshfeld_moments_muB": [0.0], "moment_of_the_cell_muB": 0.0, "work_function_eV": 4.27}}, "free_atom's_unpaired_electrons": {"r²SCAN+rVV10": 4.0, "RPBE": 3.7, "PBEsol": 4.0}, "bulk_metal_cohesive_energy_eV": {"r²SCAN+rVV10": 4.87, "RPBE": 4.81, "PBEsol": 5.82}, "clean_slab_in_r²SCAN+rVV10": {"work_function_eV": 3.84}, "other_runs": "Those of the lone adatom, the clean slab and the other references are in this pair's record of two atoms, and each smaller cluster's in its own.", "notes_on_the_results": {"doubts": ["Under the lone adatom, a slab atom over 4.5 Å away moved by 1.8 Å, so its energy may include a change of the surface itself.", "Under the lowest cluster of 2, a slab atom over 4.5 Å away moved by 1.2 Å, so its energy may include a change of the surface itself.", "Under the lowest cluster, a slab atom over 4.5 Å away moved by 1.5 Å, so its energy may include a change of the surface itself.", "On the learned potentials, bonds of the slab parted under 66% of the clusters of four that were let down on it. Such structures are many, so a lower one may well have been missed, for the lone adatom too."]}, "run_times": ["relaxations with a learned potential, and not DFT, 2 runs (99 atoms): 9 to 20 s each on one shared H100.", "search for a cluster's structures on the learned potential PET-MAD-S v1.6.0 (99 atoms): 793 s on 8 vCPUs (Intel Xeon).", "search for a cluster's structures on the learned potential PET-OMat-S v1.0.0 (99 atoms): 531 s on 8 vCPUs (Intel Xeon).", "r²SCAN+rVV10 points of a first look at a cluster, in the DFT code, 3 runs (99 atoms): 14 to 20 s each on one H100.", "r²SCAN+rVV10 points of a first look at a cluster (first steps chosen on PET-MAD-S v1.6.0, corrected to them), in the DFT code, 2 runs (99 atoms): 27 to 37 s each on one H100.", "r²SCAN+rVV10 points of a first look at a cluster (first steps chosen on PET-OMat-S v1.0.0, corrected to them), in the DFT code, 3 runs (99 atoms): 23 to 29 s each on one H100.", "r²SCAN+rVV10 points that relax a cluster (first steps chosen on PET-OMat-S v1.0.0, corrected to them), in the DFT code (99 atoms): 48 s on one H100.", "r²SCAN+rVV10 points that relax a cluster, in the DFT code (99 atoms): 15 s on one H100.", "r²SCAN+rVV10 points that relax a cluster, with the search for lower states (first steps chosen on PET-OMat-S v1.0.0, corrected to them), in the DFT code (99 atoms): 55 s on one H100.", "RPBE points that relax a cluster, with the search for lower states (first steps chosen on PET-OMat-S v1.0.0, corrected to them), in the DFT code (99 atoms): 90 s on one H100.", "PBEsol points that relax a cluster, with the search for lower states (first steps chosen on PET-OMat-S v1.0.0, corrected to them), in the DFT code (99 atoms): 45 s on one H100.", "r²SCAN+rVV10 single points of a cluster lifted off its slab, with the search for lower states, in the DFT code (3 atoms): 21 s on one H100."]}